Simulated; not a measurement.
{"formula": "Fr3TeF8", "space_group": "I-42m", "property": "magnetic ground state among collinear orders", "method": {"name": "r²SCAN", "program": "dft", "known_error": "On insulators without a U in our tests, it told rightly whether a magnet has a net moment or is an antiferromagnet in 124 of 135, missed measured ordered moments by 0.4 μB on average, and gave an order to 9 of 22 that really have none."}, "notes": ["The moments are spins alone, and a site's is that within a sphere whose radius is about 0.4 of its atom's shortest bond.", "A label such as F1 counts that element's sites, in the structure's order.", "The values with spin–orbit coupling rest on a further run, with no atom moved and the spins started along c. All the others leave it out.", "Nearly all the compounds of Fr from which the hull is built are copies of like elements' compounds, so a missing competing phase is likelier than usual."], "caution": "Some of these results are doubtful; see the notes after them.", "values": {"magnetic_order": "antiferromagnetic", "kind_of_order_is_decided_in_this_method": true, "net_moment_μB_per_formula_unit": 0.0, "site_moments_μB": {"Te": [0.17, -0.17], "F1": [0.08, -0.08], "F2": [0.09, -0.09]}, "with_spin_orbit": {"sizes_of_spin_moments_μB": {"Te": 0.17}}, "without_it_on_the_same_k_points": {"sizes_of_spin_moments_μB": {"Te": 0.17}}, "list_of_orders": [{"order": "the ground state's order (spins opposed in all of the Te–Te pairs at 6.98 Å and none at 7.37 Å)", "energy_meV_per_magnetic_atom": -2.5}, {"order": "spins opposed in half of the Te–Te pairs at 6.98 Å and all at 7.37 Å", "energy_meV_per_magnetic_atom": -1.5}, {"order": "spins opposed in half of the Te–Te pairs at 6.98 Å and half at 7.37 Å", "energy_meV_per_magnetic_atom": -1.5}, {"order": "parallel spins", "energy_meV_per_magnetic_atom": 0}]}, "structure": {"cell": {"a": 7.368, "c": 9.295}, "sites": [["Fr", "2a", 0, 0, 0], ["Fr", "4d", 0, 0.5, 0.25], ["Te", "2b", 0, 0, 0.5], ["F", "8i", 0.118, 0.118, 0.3165], ["F", "8i", 0.1903, 0.1903, 0.5643]], "relaxed_in": "r²SCAN", "starting_structure": "a guess, made by putting other elements into another crystal's structure, with its cell estimated from like compounds, by learned potentials and a fit to DFT's volumes"}, "ground_state": {"method": "r²SCAN", "program": "dft", "energy_above_hull_meV_per_atom": 14}, "notes_on_the_results": {"notes": ["By their coarse meshes of k-points, the list's energies can be several meV off.", "Spins are parallel out to 4.72 Å, and opposed in all of the F2–F2 pairs at 4.81 Å and in all at 5.13 Å. With its spins parallel, the net moment is 1.00 μB per formula unit, which counts the spin outside the spheres too.", "This is the lowest state found from five collinear starts. The list's distances and energies, per magnetic atom, are from rougher runs with fewer k-points, on the structure relaxed from parallel spins. With the full k-points, and relaxed only where that promised a gain, this state lies 2.4 meV per magnetic atom below parallel spins. Relaxing this order promised next to no gain, so its structure is the one to which the parallel start relaxed. The list leaves out the state without moments, which lies at +17.6. In the list, the state at 0 is a metal. The atoms that count as magnetic here are all of the Te and half of the F.", "In r²SCAN, a gap as narrow as this crystal's is often half the real one, or less.", "By the formula's charges, its Te has a partly filled s shell, so in the real crystal those ions may split into two valences, and have no moments. In our tests the lowest forms of BaBiO₃, SrBiO₃ and BiO₂ had two Bi sites and no moments."]}}